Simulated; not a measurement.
{"formula": "CaAgP3O9", "space_group": "P-1", "property": "elastic stiffness", "method": {"name": "r²SCAN, from the stresses under strains of about 1% with the atoms relaxed, at 0 K", "program": "dft", "known_error": "In our tests of r²SCAN on semiconductors and insulators without moments, the bulk modulus was typically 6% from the measured one (167 crystals), and the shear modulus 4%, mostly too high (57)."}, "notes": ["The constants are the independent ones, in Voigt's notation, with x along a and y in the plane of a and b.", "The first three moduli are a polycrystal's, as Hill's means of Reuss's and Voigt's bounds, and they give the sound speeds and the Debye temperature. The hydrostatic bulk modulus is a single crystal's, in the limit of zero pressure. The minimum conductivity is Cahill's estimate of what vibrations alone would carry in the same solid fully disordered, at high temperature, and isn't the crystal's.", "An elastically stable crystal can still have unstable vibrations.", "The remaining notes are on the crystal's structure and ground state.", "r²SCAN puts Cu's and Ag's filled d levels too high, so such a compound's gap is typically 0.8 to 1.5 eV too narrow, and can close."], "values": {"bulk_modulus_GPa": 66.3, "shear_modulus_GPa": 27.0, "young_modulus_GPa": 71.3, "poisson_ratio": 0.32, "elastically_stable": true, "elastic_constants_GPa": {"C11": 176, "C12": 43.0, "C13": 44.8, "C22": 103, "C23": 45.9, "C33": 88.2, "C44": 24.4, "C55": 23.0, "C66": 24.2, "C14": 6.6, "C15": 0.3, "C16": -24.7, "C24": -2.6, "C25": 0.6, "C26": -2.2, "C34": 2.9, "C35": 8.7, "C36": -5.1, "C45": 4.3, "C46": 2.8, "C56": 2.1}, "density_g_per_cm3": 3.59, "hydrostatic_bulk_modulus_GPa": 62.1, "bulk_modulus_bounds_GPa": [62.1, 70.5], "shear_modulus_bounds_GPa": [24.1, 29.9], "universal_anisotropy_index": 1.3, "bulk_over_shear_modulus": 2.46, "young_moduli_along_x_y_z_GPa": [124, 74.2, 60.3], "linear_compressibilities_along_x_y_z_per_TPa": [3.39, 4.96, 7.76], "longitudinal_sound_speed_km_per_s": 5.34, "transverse_sound_speed_km_per_s": 2.74, "mean_sound_speed_km_per_s": 3.07, "debye_temperature_K": 392, "minimum_lattice_thermal_conductivity_W_per_m_K": 1.1}, "structure": {"cell": {"a": 6.735, "b": 6.982, "c": 7.732, "alpha": 83.08, "beta": 82.16, "gamma": 83.71}, "sites": [["Ag", "2i", 0.0173, 0.1045, 0.1628], ["Ca", "2i", 0.4929, 0.7713, 0.8655], ["P", "2i", 0.1218, 0.609, 0.2227], ["P", "2i", 0.3223, 0.8277, 0.4448], ["P", "2i", 0.3274, 0.2972, 0.7802], ["O", "2i", 0.1155, 0.3632, 0.7173], ["O", "2i", 0.1776, 0.7566, 0.0712], ["O", "2i", 0.182, 0.4005, 0.2074], ["O", "2i", 0.1953, 0.6648, 0.3975], ["O", "2i", 0.2834, 0.8336, 0.6383], ["O", "2i", 0.2944, 0.009, 0.3242], ["O", "2i", 0.3273, 0.1113, 0.9011], ["O", "2i", 0.4125, 0.4539, 0.8528], ["O", "2i", 0.4483, 0.2641, 0.5917]], "relaxed_in": "r²SCAN", "starting_structure": "a guess, made by putting other elements into another crystal's structure, and relaxing or resizing it with learned potentials"}, "ground_state": {"method": "r²SCAN", "program": "dft", "energy_above_hull_meV_per_atom": 0, "magnetic_order": "none"}, "run_times": {"this_property": ["r²SCAN relaxation in a fixed cell for the elastic constants, 13 runs (28 atoms, 60 k-points): from 8 s (2 steps) to 51 s (7 steps) on 16 vCPUs (AMD EPYC), summing to 7.2 min."]}}